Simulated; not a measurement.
{"formula": "NaAtBr2", "space_group": "R-3m", "property": "band gap", "method": {"name": "HSE06, without phonons or spin–orbit coupling, but for the values that name the coupling", "program": "dft", "known_error": "We have no test against measurement on compounds of Po or At, and in our tests on 56 of Tl, Pb or Bi, HSE06 without spin–orbit coupling missed the measured gap by 0.5 eV on average, and was usually too wide."}, "notes": ["The change that spin–orbit coupling makes to the gap is from HSE06 made self-consistent with it.", "In our tests on 16 gaps under 4 eV, HSE06 with the coupling was 0.2 eV narrower than measured on average, and it can be 1 eV narrower in an ionic crystal.", "Coordinates of k are in the reciprocal axes of the conventional cell.", "The remaining notes are on the crystal's structure and ground state.", "Nearly all the compounds of At from which the hull is built are copies of like elements' compounds, so a missing competing phase is likelier than usual.", "Spin–orbit coupling, left out unless a result names it, is strong in At. In our r²SCAN tests it raised four astatides' formation energies by 0.2 eV per At atom, lowered KAtF₄'s by as much, and narrowed the astatides' gaps by up to 0.9 eV.", "The ground state's two gaps alone don't show whether spin–orbit coupling has inverted the bands."], "values": {"band_gap_eV": 1.69, "gap_type": "indirect", "valence_top_at": "Γ", "conduction_bottom_at": "zone-boundary point k = (0, 0, 1.5)", "least_direct_gap_eV": 1.78, "least_direct_gap_at": "zone-boundary point k = (0, 0, 1.5)", "band_gap_with_spin_orbit_eV": 1.32, "least_direct_gap_with_spin_orbit_eV": 1.4}, "structure": {"cell": {"a": 4.455, "c": 25.365}, "sites": [["Na", "3a", 0, 0, 0], ["At", "3b", 0, 0, 0.5], ["Br", "6c", 0, 0, 0.3901]], "relaxed_in": "r²SCAN+rVV10", "starting_structure": "a guess, made by putting other elements into another crystal's structure, with its cell estimated from like compounds, by learned potentials and a fit to DFT's volumes"}, "ground_state": {"method": "r²SCAN+rVV10", "program": "dft", "energy_above_hull_meV_per_atom": 48, "band_gap_eV": 1.0, "band_gap_with_spin_orbit_eV": 0.64, "magnetic_order": "none"}, "run_times": {"this_property": ["HSE06 single point with band energies (4 atoms, 108 k-points, bands at 1 k-point): 30 s on 16 vCPUs (AMD EPYC).", "HSE06+SOC single point with band energies (4 atoms, 108 k-points, bands at 1 k-point): 1.9 min on 16 vCPUs (AMD EPYC).", "Together these used 38 vCPU-minutes."]}}